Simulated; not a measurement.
{"formula": "SrBi2S4", "space_group": "Pnma", "property": "band gap", "method": {"name": "HSE06, without phonons or spin–orbit coupling, but for the values that name the coupling", "program": "dft", "known_error": "In our tests on 56 compounds of Tl, Pb or Bi, HSE06 without spin–orbit coupling missed the measured gap by 0.5 eV on average, and was usually too wide."}, "notes": ["The change that spin–orbit coupling makes to the gap is from HSE06 made self-consistent with it.", "In our tests on 16 gaps under 4 eV, HSE06 with the coupling was 0.2 eV narrower than measured on average, and it can be 1 eV narrower in an ionic crystal."], "structure": {"cell": {"a": 12.122, "b": 4.042, "c": 14.677}, "sites": [["Sr", "4c", 0.2433, 0.25, 0.1624], ["Bi", "4c", 0.0702, 0.25, 0.3882], ["Bi", "4c", 0.0784, 0.25, 0.8995], ["S", "4c", 0.0869, 0.25, 0.5828], ["S", "4c", 0.2892, 0.25, 0.816], ["S", "4c", 0.3646, 0.25, 0.5325], ["S", "4c", 0.4796, 0.25, 0.2838]], "relaxed_in": "r²SCAN+rVV10", "starting_structure": "a guess, made by putting other elements into another crystal's structure, and relaxing or resizing it with learned potentials"}, "values": {"band_gap_eV": 2.18, "gap_type": "direct", "valence_top_at": "Γ", "conduction_bottom_at": "Γ", "least_direct_gap_eV": 2.18, "band_gap_with_spin_orbit_eV": 1.35, "least_direct_gap_with_spin_orbit_eV": 1.35}, "ground_state": {"method": "r²SCAN+rVV10", "program": "dft", "energy_above_hull_meV_per_atom": 1, "band_gap_eV": 1.84, "band_gap_with_spin_orbit_eV": 1.07, "magnetic_order": "none"}, "notes_on_the_results": {"notes": ["The remaining notes are on the crystal's structure and ground state.", "An estimate puts this formula's other structure higher. It rests on a stored DFT result in the DFT code's r²SCAN+D3, shifted by a fit to the scale of the DFT code's r²SCAN+rVV10. Only the shift depends on a structure that a learned potential relaxed."]}, "run_times": {"this_property": ["HSE06 single point with band energies (28 atoms, 12 k-points, bands at 7 k-points): 47 s on 32 vCPUs (AMD EPYC).", "HSE06 single point (28 atoms, 6 k-points): 25 s on 16 vCPUs (AMD EPYC).", "HSE06+SOC single point (28 atoms, 6 k-points): 57 s on 32 vCPUs (AMD EPYC).", "Together these used 62 vCPU-minutes."]}}